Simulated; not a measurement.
{"material": "P4₂/mnm SnO₂(100) on Ia-3 La₂O₃(110)", "family": "junctions of semiconductors and insulators", "design": {"substrate": "La2O3 Ia-3", "film": "SnO2", "fit": 1}, "method": "One abrupt interface between two stoichiometric slabs in vacuum, at 0 K, with the film strained to the substrate. Indices are on the axes of each space group's standard setting. Each crystal was relaxed beforehand in r²SCAN+rVV10 in VASP. The learned potential PET-MAD ranked its faces and endings, and with D3 chose the arrangement, and but for magnetic metals and some other magnets set the film's thinning and inner displacements and each slab's far face, which DFT holds as they are. r²SCAN+rVV10 in our DFT code (PAW, 480 eV, dipole correction) relaxed up to 6 Å on each side of the interface, and the same atoms of each slab alone, for up to three pairs of endings. The values are those of the pair with the highest work of separation less the cost of its two cuts, which is the potential's less what the bare slabs gain in DFT. Band edges are those of the unstrained bulk crystals in HSE06, plus any spin–orbit shift from r²SCAN in VASP, lined up by the atoms' potentials in each slab's middle, and followed to the interface along any field there.", "check_against_measurements": {"summary": "The valence offsets were compared with published measurements on 103 pairs, whatever face was measured, and the conduction offsets on 40, many of them derived from measured gaps. They were 0.91 and 0.93 eV off (root mean square). Half of the valence offsets were within 0.38 eV, but 19 missed by over 1 eV, and the worst by 3.9 eV. Sorted afterwards, those with a face that is said to be made neutral by a partly filled plane, or with a warning of a field, did no better than predicting no change, and those with a gap of over 6 eV were about 1.2 eV off. The work and the dipole are unchecked. About a fifth of the library was added after this comparison: most of its magnets, ordered alloys and semimetals, every crystal of over 24 atoms, and those with Pr, Nd or a noble gas.", "properties": {"valence offset": {"bar": "missed, with a mean error in a change of 0.92 eV, against a bar of 0.35 and 1.76 for predicting no change", "least_change_taken_as_resolved": "0.95 eV"}, "conduction offset": {"bar": "missed, with a mean error in a change of 0.70 eV, against a bar of 0.35 and 1.42 for predicting no change", "least_change_taken_as_resolved": "0.95 eV"}}}, "warnings": ["Only those faces of La₂O₃ that have small cells were tried, so it may have one of lower energy.", "Nothing tests how far the two crystals would react in time, or whether this interface could be grown. Other faces, endings or oxygen contents can give very different values."], "caution": "Some of these results are doubtful; see the notes after them.", "substrate": {"formula": "La2O3", "space_group": "Ia-3", "lattice_lengths_A": [11.335, 11.335, 11.335], "face": "(110)", "cells_in_the_ending": 1, "outer_planes_before_relaxing": "LaO₃, La₃O₃ at 0.4 Å, La₃O₄ at 2.2 Å, LaO₂ at 2.5 Å", "on_the_relaxed_bare_face": "each element's outermost atom lies at a depth of 0.0 Å for O and 0.1 Å for La", "hse06_gap_eV": 4.91, "r2scan_rvv10_gap_without_spin_orbit_coupling_eV": 3.78, "spin_orbit_coupling_included": true, "bare_ionisation_energy_eV": 5.17, "bare_electron_affinity_eV": 0.26}, "film": {"formula": "SnO2", "space_group": "P4_2/mnm", "lattice_lengths_A": [4.752, 4.752, 3.205], "face": "(100)", "cells_in_the_ending": 1, "outer_planes_before_relaxing": "O, Sn at 0.9 Å, O at 1.8 Å, O at 2.4 Å", "on_the_relaxed_bare_face": "each element's outermost atom lies at a depth of 0.0 Å for O and 1.0 Å for Sn", "note": "The lattice lengths are the unstrained crystal's, and the bare levels the strained film's.", "hse06_gap_eV": 2.85, "r2scan_rvv10_gap_without_spin_orbit_coupling_eV": 1.75, "spin_orbit_coupling_included": true, "bare_ionisation_energy_eV": 9.12, "bare_electron_affinity_eV": 6.27}, "fit": "6 cells of SnO₂(100) on 1 of La₂O₃(110), with [001] along [1-1-1], in 90.8 Å² and 244 atoms; the film is strained by +2.1% and −2.6% in the plane and +0.6% along its normal", "values": {"valence_offset_eV": -2.02, "conduction_offset_eV": -4.07, "work_of_separation_J_per_m2": 0.82, "shortest_distance_across_A": 1.95, "interface_dipole_eV": 1.94, "alignment": "staggered (type II), with the lower conduction edge in SnO₂ and the higher valence edge in La₂O₃"}, "standard_errors": {"valence_offset_eV": 0.2, "conduction_offset_eV": 0.2, "interface_dipole_eV": 0.2}, "definitions": {"valence_offset_eV": "The film's valence edge less the substrate's.", "conduction_offset_eV": "The film's conduction edge less the substrate's.", "work_of_separation_J_per_m2": "The energy to part the interface into two relaxed slabs, with the film still strained.", "shortest_distance_across_A": "The shortest distance between an atom of the substrate and one of the film.", "interface_dipole_eV": "How far joining raises the film's levels against the substrate's, from where a common vacuum level puts them.", "standard_errors": "Rough allowances for tied endings, a field in a slab, charge in r²SCAN's bands or a semimetal's gap on the k-mesh. They aren't statistical, and leave out the method's own error."}, "search": ["the learned potential PET-MAD, with D3's dispersion, relaxed 64 placings of 2 pairs of endings, and has a work of separation of 1.09 J/m² for this one", "La₂O₃ ends, before relaxing and in one cell of its face, in LaO₃, La₃O₃ at 0.4 Å, La₃O₄ at 2.2 Å, LaO₂ at 2.5 Å", "SnO₂ ends, before relaxing and in one cell of its face, in O, Sn at 0.9 Å, O at 1.8 Å, O at 2.4 Å"], "other_endings": ["in the same DFT with La₂O₃ ending in La₃O₄, LaO₂ at 0.4 Å, LaO₃ at 2.0 Å, La₃O₃ at 2.4 Å, which ranks 0.09 J/m² behind: valence offset −1.99 eV, conduction offset −4.05 eV, dipole +2.09 eV and work of separation 0.74 J/m², with a bare ionisation energy of 5.04 eV for La₂O₃ and Sn–O nearest across (its joined cell's furthest atom, of O, moved 0.74 Å)"], "bonding": "shortest distance across 1.95 Å (Sn–O, the film's atom first); contacts within 1.17 times their covalent radii and 0.7 Å of both atoms' shortest: Sn–O 1.1 per nm² at 1.95 Å, O–La 4.4 per nm² at 2.53–2.89 Å", "structure": {"cell_A": [[9.816, 0.0, 0.0], [-3.272, 9.255, 0.0], [0.0, 0.0, 53.76]], "symbols": "La O O O La La O O O La O La O O La La O O La O La O O O La La O O O La O La O O La La O O La O La O O O La La O O O La O La O O La La O O La O La O O O La La O O O La O La O O La La O O La O La O O O La La O O O La O La O O La La O O La O O Sn O O Sn O O Sn O O Sn O O Sn O O Sn O O Sn O O Sn O O Sn O O Sn O O Sn O O Sn O O Sn O O Sn O O Sn O O Sn O O Sn O O Sn O O Sn O O Sn O O Sn O O Sn O O Sn O O Sn O O Sn O O Sn O O Sn O O Sn O O Sn O O Sn O O Sn O O Sn O O Sn O O Sn O O Sn O O Sn O O Sn O O Sn O O Sn O O Sn O O Sn O O Sn O O Sn O O Sn O O Sn O O Sn O O Sn O O Sn O", "substrate_atoms": 100, "positions_from_the_learned_potential_A": [[1.87, 5.61, 7.29], [5.87, 8.56, 7.38], [5.57, 0.93, 7.34], [4.21, 5.54, 7.47], [4.71, 3.2, 7.53], [-1.84, 7.83, 7.49], [6.94, 3.51, 7.78], [2.18, 3.46, 7.69], [-0.43, 5.98, 7.58], [7.86, 1.27, 7.69], [-0.83, 9.18, 9.0], [4.75, 7.07, 9.08], [2.24, 6.88, 9.17], [-0.58, 2.4, 9.31], [-1.57, 4.6, 9.31], [1.6, 9.25, 9.36], [7.16, 6.83, 9.41], [4.27, 2.35, 9.64], [1.77, 2.19, 9.62], [7.27, 0.12, 9.65], [-1.45, 7.96, 11.2], [7.11, 3.47, 11.23], [4.34, 5.98, 11.22], [-0.54, 5.66, 11.34], [1.82, 6.04, 11.4], [8.34, 1.43, 11.39], [2.22, 3.69, 11.47], [0.87, 8.36, 11.53], [0.89, 0.88, 11.55], [4.74, 3.62, 11.6], [4.17, 9.25, 13.08], [7.99, 4.76, 13.15], [-2.49, 7.17, 13.17], [4.06, 2.02, 13.29], [4.91, 6.94, 13.38], [1.64, 2.31, 13.38], [-0.78, 2.61, 13.47], [2.49, 6.72, 13.59], [1.82, 9.12, 13.6], [5.65, 4.64, 13.68], [8.37, 1.02, 15.15], [2.38, 3.73, 15.22], [-0.9, 5.52, 15.24], [1.04, 0.95, 15.31], [-1.82, 7.83, 15.38], [4.72, 3.21, 15.38], [0.55, 8.24, 15.45], [5.5, 7.94, 15.52], [5.99, 1.17, 15.54], [1.45, 5.92, 15.61], [5.76, 4.56, 17.08], [1.45, 2.45, 17.16], [8.77, 2.27, 17.17], [2.72, 7.07, 17.29], [4.91, 0.0, 17.38], [-1.64, 4.63, 17.38], [3.82, 2.18, 17.47], [-2.23, 6.98, 17.59], [5.09, 6.81, 17.61], [0.78, 4.7, 17.68], [5.09, 3.34, 19.16], [0.55, 8.09, 19.23], [1.04, 1.32, 19.24], [5.99, 1.01, 19.32], [8.37, 1.42, 19.39], [1.82, 6.05, 19.39], [5.5, 8.3, 19.46], [7.44, 3.73, 19.53], [4.17, 5.53, 19.55], [-1.82, 8.23, 19.62], [0.86, 4.59, 20.98], [4.71, 0.12, 21.21], [4.03, 2.49, 21.08], [7.29, 6.65, 21.28], [1.65, 2.3, 21.43], [4.9, 6.99, 21.47], [2.5, 7.25, 21.36], [9.0, 2.04, 21.58], [-1.44, 4.55, 21.57], [-0.92, 9.24, 21.63], [1.85, 5.68, 23.11], [5.53, 8.36, 23.41], [5.79, 0.93, 23.23], [4.32, 5.57, 23.25], [4.77, 3.24, 23.34], [-1.89, 7.87, 23.52], [7.19, 3.63, 23.4], [2.28, 3.32, 23.43], [-0.53, 5.85, 23.46], [8.13, 1.36, 23.62], [2.57, 0.12, 24.8], [4.64, 6.85, 25.33], [2.32, 7.21, 24.64], [-0.29, 2.62, 24.92], [-1.5, 4.68, 25.18], [4.9, 0.05, 25.32], [6.92, 6.49, 25.15], [4.25, 2.44, 25.33], [1.96, 2.21, 25.55], [3.62, 8.45, 26.7], [0.27, 3.06, 46.47], [1.9, 2.47, 45.46], [0.27, 1.38, 44.59], [1.9, 3.76, 43.91], [0.27, 4.71, 43.03], [1.9, 1.0, 42.12], [0.27, 3.31, 41.56], [1.9, 2.4, 40.65], [0.27, 1.53, 39.7], [1.91, 3.84, 39.2], [0.27, 4.72, 38.26], [1.9, 0.97, 37.31], [0.26, 3.28, 36.81], [1.9, 2.4, 35.87], [0.27, 1.53, 34.92], [1.91, 3.84, 34.42], [0.27, 4.72, 33.48], [1.91, 0.98, 32.58], [0.22, 3.32, 32.01], [1.91, 2.45, 31.21], [0.32, 1.5, 30.27], [1.92, 3.78, 29.68], [0.27, 4.65, 28.75], [1.93, 0.89, 27.74], [6.81, 7.69, 46.47], [-1.37, 7.1, 45.46], [6.81, 6.01, 44.59], [-1.37, 8.39, 43.91], [0.27, 0.08, 43.03], [-1.37, 5.62, 42.12], [6.81, 7.93, 41.56], [-1.37, 7.03, 40.65], [6.82, 6.15, 39.7], [-1.36, 8.47, 39.2], [0.27, 0.09, 38.26], [-1.37, 5.59, 37.31], [6.81, 7.91, 36.81], [-1.37, 7.03, 35.87], [6.82, 6.15, 34.92], [-1.36, 8.47, 34.42], [0.27, 0.09, 33.48], [-1.37, 5.61, 32.52], [6.81, 7.96, 31.94], [-1.37, 7.03, 31.09], [6.81, 6.12, 30.13], [-1.39, 8.33, 29.5], [0.27, 0.23, 28.74], [-1.36, 5.16, 27.59], [3.54, 3.06, 46.47], [5.18, 2.47, 45.46], [3.54, 1.38, 44.59], [5.17, 3.76, 43.91], [3.54, 4.71, 43.03], [5.17, 1.0, 42.12], [3.54, 3.31, 41.56], [5.17, 2.4, 40.65], [3.54, 1.53, 39.7], [5.18, 3.84, 39.2], [3.54, 4.72, 38.26], [5.17, 0.97, 37.31], [3.53, 3.28, 36.81], [5.17, 2.4, 35.87], [3.54, 1.53, 34.92], [5.18, 3.84, 34.42], [3.54, 4.72, 33.48], [5.18, 0.95, 32.53], [3.59, 3.32, 32.01], [5.2, 2.36, 31.09], [3.51, 1.5, 30.27], [5.16, 3.69, 29.52], [3.52, 4.7, 28.66], [5.0, 0.89, 27.69], [0.27, 7.69, 46.47], [1.9, 7.1, 45.46], [0.27, 6.01, 44.59], [1.9, 8.39, 43.91], [3.54, 0.08, 43.03], [1.9, 5.62, 42.12], [0.27, 7.93, 41.56], [1.9, 7.03, 40.65], [0.27, 6.15, 39.7], [1.91, 8.47, 39.2], [3.54, 0.09, 38.26], [1.9, 5.59, 37.31], [0.26, 7.91, 36.81], [1.9, 7.03, 35.87], [0.27, 6.15, 34.92], [1.91, 8.47, 34.42], [3.54, 0.09, 33.48], [1.9, 5.6, 32.49], [0.27, 7.96, 31.94], [1.91, 7.04, 31.05], [0.26, 6.14, 30.08], [1.9, 8.34, 29.48], [3.53, 0.16, 28.82], [1.86, 4.82, 27.41], [6.81, 3.06, 46.47], [8.45, 2.47, 45.46], [6.81, 1.38, 44.59], [8.45, 3.76, 43.91], [6.81, 4.71, 43.03], [8.45, 1.0, 42.12], [6.81, 3.31, 41.56], [8.45, 2.4, 40.65], [6.82, 1.53, 39.7], [8.45, 3.84, 39.2], [6.81, 4.72, 38.26], [8.44, 0.97, 37.31], [6.81, 3.28, 36.81], [8.45, 2.4, 35.87], [6.82, 1.53, 34.92], [8.45, 3.84, 34.42], [6.81, 4.72, 33.48], [8.44, 0.95, 32.53], [6.81, 3.3, 31.97], [8.42, 2.35, 31.09], [6.8, 1.45, 30.1], [8.43, 3.73, 29.61], [6.78, 4.73, 28.72], [8.61, 1.12, 27.77], [3.54, 7.69, 46.47], [5.18, 7.1, 45.46], [3.54, 6.01, 44.59], [5.17, 8.39, 43.91], [6.81, 0.08, 43.03], [5.17, 5.62, 42.12], [3.54, 7.93, 41.56], [5.17, 7.03, 40.65], [3.54, 6.15, 39.7], [5.18, 8.47, 39.2], [6.81, 0.09, 38.26], [5.17, 5.59, 37.31], [3.53, 7.91, 36.81], [5.17, 7.03, 35.87], [3.54, 6.15, 34.92], [5.18, 8.47, 34.42], [6.81, 0.09, 33.48], [5.18, 5.62, 32.5], [3.54, 7.94, 31.96], [5.17, 7.06, 31.05], [3.54, 6.13, 30.07], [5.21, 8.35, 29.45], [6.87, 0.15, 28.44], [5.16, 5.27, 27.52]], "relaxed_positions_A": [[1.87, 5.61, 7.29], [5.87, 8.56, 7.38], [5.57, 0.93, 7.34], [4.21, 5.54, 7.47], [4.71, 3.2, 7.53], [-1.84, 7.83, 7.49], [6.94, 3.51, 7.78], [2.18, 3.46, 7.69], [-0.43, 5.98, 7.58], [7.86, 1.27, 7.69], [-0.83, 9.18, 9.0], [4.75, 7.07, 9.08], [2.24, 6.88, 9.17], [-0.58, 2.4, 9.31], [-1.57, 4.6, 9.31], [1.6, 9.25, 9.36], [7.16, 6.83, 9.41], [4.27, 2.35, 9.64], [1.77, 2.19, 9.62], [7.27, 0.12, 9.65], [-1.45, 7.96, 11.2], [7.11, 3.47, 11.23], [4.34, 5.98, 11.22], [-0.54, 5.66, 11.34], [1.82, 6.04, 11.4], [8.34, 1.43, 11.39], [2.22, 3.69, 11.47], [0.87, 8.36, 11.53], [0.89, 0.88, 11.55], [4.74, 3.62, 11.6], [4.17, 9.25, 13.08], [7.99, 4.76, 13.15], [-2.49, 7.17, 13.17], [4.06, 2.02, 13.29], [4.91, 6.94, 13.38], [1.64, 2.31, 13.38], [-0.78, 2.61, 13.47], [2.49, 6.72, 13.59], [1.82, 9.12, 13.6], [5.65, 4.64, 13.68], [8.37, 1.02, 15.15], [2.38, 3.73, 15.22], [-0.9, 5.52, 15.24], [1.04, 0.95, 15.31], [-1.82, 7.83, 15.38], [4.72, 3.21, 15.38], [0.55, 8.24, 15.45], [5.5, 7.94, 15.52], [5.99, 1.17, 15.54], [1.45, 5.92, 15.61], [5.76, 4.56, 17.08], [1.45, 2.45, 17.16], [8.77, 2.27, 17.17], [2.72, 7.07, 17.29], [4.91, 0.0, 17.38], [-1.64, 4.63, 17.38], [3.82, 2.18, 17.47], [-2.23, 6.98, 17.59], [5.09, 6.81, 17.61], [0.78, 4.7, 17.68], [5.09, 3.34, 19.16], [0.55, 8.09, 19.23], [1.04, 1.32, 19.24], [5.99, 1.01, 19.32], [8.37, 1.42, 19.39], [1.82, 6.05, 19.39], [5.5, 8.3, 19.46], [7.44, 3.73, 19.53], [4.17, 5.53, 19.55], [-1.82, 8.23, 19.62], [0.86, 4.61, 21.05], [4.72, 0.12, 21.19], [4.06, 2.5, 21.16], [7.3, 6.68, 21.34], [1.67, 2.31, 21.39], [4.89, 6.98, 21.42], [2.51, 7.25, 21.41], [9.02, 2.06, 21.61], [-1.45, 4.55, 21.55], [-0.91, 9.26, 21.68], [1.84, 5.68, 23.12], [5.54, 8.36, 23.46], [5.77, 0.94, 23.32], [4.31, 5.57, 23.29], [4.76, 3.24, 23.37], [-1.87, 7.87, 23.5], [7.17, 3.64, 23.43], [2.27, 3.31, 23.49], [-0.54, 5.85, 23.52], [8.12, 1.37, 23.6], [2.57, 0.12, 24.9], [4.67, 6.91, 25.24], [2.31, 7.23, 24.69], [-0.37, 2.59, 25.06], [-1.53, 4.67, 25.19], [4.89, 0.06, 25.34], [6.95, 6.52, 25.24], [4.24, 2.48, 25.46], [1.94, 2.23, 25.55], [3.64, 8.45, 26.77], [0.26, 3.04, 46.49], [1.9, 2.44, 45.47], [0.26, 1.36, 44.61], [1.9, 3.74, 43.93], [0.26, 4.68, 43.05], [1.9, 0.97, 42.14], [0.26, 3.28, 41.57], [1.9, 2.38, 40.66], [0.27, 1.5, 39.72], [1.9, 3.81, 39.21], [0.26, 4.69, 38.27], [1.89, 0.94, 37.33], [0.26, 3.25, 36.82], [1.9, 2.38, 35.88], [0.27, 1.5, 34.94], [1.9, 3.81, 34.43], [0.26, 4.69, 33.49], [1.9, 0.98, 32.64], [0.22, 3.29, 32.05], [1.9, 2.42, 31.23], [0.32, 1.44, 30.35], [1.92, 3.73, 29.7], [0.26, 4.62, 28.77], [1.92, 0.94, 27.83], [6.81, 7.66, 46.49], [-1.37, 7.07, 45.47], [6.81, 5.98, 44.61], [-1.37, 8.37, 43.93], [0.26, 0.06, 43.05], [-1.37, 5.6, 42.14], [6.81, 7.91, 41.57], [-1.37, 7.0, 40.66], [6.81, 6.13, 39.72], [-1.37, 8.44, 39.21], [0.26, 0.06, 38.27], [-1.38, 5.57, 37.33], [6.8, 7.88, 36.82], [-1.37, 7.0, 35.88], [6.81, 6.13, 34.94], [-1.37, 8.44, 34.43], [0.26, 0.06, 33.49], [-1.38, 5.6, 32.57], [6.81, 7.93, 31.99], [-1.37, 7.0, 31.1], [6.81, 6.07, 30.19], [-1.39, 8.3, 29.52], [0.27, 0.22, 28.77], [-1.37, 5.21, 27.66], [3.54, 3.04, 46.49], [5.17, 2.44, 45.47], [3.53, 1.36, 44.61], [5.17, 3.74, 43.93], [3.53, 4.68, 43.05], [5.17, 0.97, 42.14], [3.54, 3.28, 41.57], [5.17, 2.38, 40.66], [3.54, 1.5, 39.72], [5.17, 3.81, 39.21], [3.53, 4.69, 38.27], [5.17, 0.94, 37.33], [3.53, 3.25, 36.82], [5.17, 2.38, 35.88], [3.54, 1.5, 34.94], [5.17, 3.81, 34.43], [3.53, 4.69, 33.49], [5.18, 0.95, 32.59], [3.58, 3.29, 32.05], [5.2, 2.34, 31.11], [3.5, 1.44, 30.34], [5.16, 3.68, 29.56], [3.52, 4.68, 28.66], [5.02, 0.94, 27.79], [0.26, 7.66, 46.49], [1.9, 7.07, 45.47], [0.26, 5.98, 44.61], [1.9, 8.37, 43.93], [3.53, 0.06, 43.05], [1.9, 5.6, 42.14], [0.26, 7.91, 41.57], [1.9, 7.0, 40.66], [0.27, 6.13, 39.72], [1.9, 8.44, 39.21], [3.53, 0.06, 38.27], [1.89, 5.57, 37.33], [0.26, 7.88, 36.82], [1.9, 7.0, 35.88], [0.27, 6.13, 34.94], [1.9, 8.44, 34.43], [3.53, 0.06, 33.49], [1.9, 5.59, 32.54], [0.26, 7.92, 31.99], [1.9, 7.01, 31.07], [0.26, 6.07, 30.15], [1.87, 8.31, 29.52], [3.52, 0.16, 28.83], [1.85, 4.88, 27.47], [6.81, 3.04, 46.49], [8.44, 2.44, 45.47], [6.81, 1.36, 44.61], [8.44, 3.74, 43.93], [6.81, 4.68, 43.05], [8.44, 0.97, 42.14], [6.81, 3.28, 41.57], [8.44, 2.38, 40.66], [6.81, 1.5, 39.72], [8.45, 3.81, 39.21], [6.81, 4.69, 38.27], [8.44, 0.94, 37.33], [6.8, 3.25, 36.82], [8.44, 2.38, 35.88], [6.81, 1.5, 34.94], [8.45, 3.81, 34.43], [6.81, 4.69, 33.49], [8.44, 0.95, 32.59], [6.81, 3.27, 32.02], [8.42, 2.32, 31.1], [6.79, 1.39, 30.19], [8.42, 3.71, 29.65], [6.77, 4.72, 28.73], [8.58, 1.18, 27.93], [3.54, 7.66, 46.49], [5.17, 7.07, 45.47], [3.53, 5.98, 44.61], [5.17, 8.37, 43.93], [6.81, 0.06, 43.05], [5.17, 5.6, 42.14], [3.54, 7.91, 41.57], [5.17, 7.0, 40.66], [3.54, 6.13, 39.72], [5.17, 8.44, 39.21], [6.81, 0.06, 38.27], [5.17, 5.57, 37.33], [3.53, 7.88, 36.82], [5.17, 7.0, 35.88], [3.54, 6.13, 34.94], [5.17, 8.44, 34.43], [6.81, 0.06, 33.49], [5.17, 5.61, 32.55], [3.53, 7.9, 32.0], [5.16, 7.03, 31.06], [3.53, 6.08, 30.11], [5.22, 8.32, 29.5], [6.86, 0.14, 28.47], [5.16, 5.31, 27.6]], "largest_force_eV_per_A": 0.031}, "notes_on_the_results": {"warnings": ["In r²SCAN's narrower gaps the two crystals' bands overlap, so charge that passes between them may make the offsets too small.", "The joined cell has rearranged, moving an atom of O in La₂O₃ by 1.4 Å, and another search could end elsewhere."]}, "run_times": ["structure search with the learned potential PET-MAD and D3 (244 atoms): 616 s on 16 vCPUs (Intel Xeon).", "r²SCAN+rVV10 potentials and edges of a bulk crystal in our DFT code, 2 runs (6 to 40 atoms): 6 to 14 s each on 16 vCPUs (AMD EPYC, Intel Xeon).", "HSE06 band edges of a bulk crystal in our DFT code (40 atoms): 18 s on 60 vCPUs (AMD EPYC).", "HSE06 band edges of a bulk crystal in our DFT code (6 atoms): 5 s on 16 vCPUs (AMD EPYC).", "r²SCAN+rVV10 relaxation of a slab in our DFT code, 5 runs (100 to 244 atoms): 89 to 1,369 s each on 16 vCPUs (AMD EPYC, Intel Xeon).", "r²SCAN+rVV10 single point of a slab in our DFT code, 5 runs (100 to 244 atoms): 38 to 282 s each on 16 vCPUs (AMD EPYC, Intel Xeon)."]}